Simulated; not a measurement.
{"subject": "a clean grain boundary", "material": "TiN (rock salt)", "boundary": "Σ13 (320)[001] symmetric tilt boundary", "method": "Plane-wave PAW DFT in our DFT code, at 0 K, without vibrations or spin–orbit coupling. The cell is a periodic bicrystal of 84 atoms, with two equivalent boundaries about 13 Å apart. r²SCAN relaxed its atoms (to 0.01 eV/Å, from a shaken start in place of the program's test for saddles) and its third vector, with the other two held at r²SCAN's bulk lattice. The boundary's energy is the bicrystal's excess over the perfect crystal, on the same k-points in the plane. The work of separation is the energy to part one boundary into two faces in the same repeat, so it has no plastic work and no larger reconstruction. The faces are as the cut leaves them, and may keep part of the boundary. r²SCAN relaxed the faces on a coarser mesh, and their energy is on the bicrystal's. The values in PBEsol and RPBE are single points on r²SCAN's structures, scaled evenly to each method's own bulk volume. The bicrystal's mesh has 102 k-points, a Gaussian smearing of 0.15 eV is extrapolated to none, and the smooth cutoff's middle is 510 eV in r²SCAN, 480 eV in PBEsol and 480 eV in RPBE. The search for lower electronic states was on for these energies.", "search": "Potentials only proposed the structures. 489 trials, many with annealing, varied the grains' slide and the boundary's number of atoms, in repeats of up to 3 coincidence cells, at the crystal's own composition. Most ran on the learned potential NEP89, and the learned potential PET-MAD ranked the best. The first two searches, which were independent, ended on the same energy. r²SCAN relaxed 6 candidates, and this is the lowest that ended soundly, or the simplest within 0.003 J/m² plus 0.7% of it. The cut is the weakest that the potential found among 70 flat and wavy ones.", "lab_check": "Our energies of conducting compounds' boundaries have no lab check, as we found no usable measurement.", "our_tests": "These are of samples from all our crystals. Of 62 boundaries searched again, about three times as long and from other seeds, 4 fell by 3 to 5% in energy and no other by over 1%. In 30, grains 1.7 times as thick changed the energy by 1.3% on average (at most 6.5%), and the excess volume by 0.03 Å (10% of its mean). Relaxing 13 again, with no symmetry and the program's own tolerances and test for saddles, left 12 within 0.5%, while one grain of the other transformed. On six, VASP's r²SCAN was within 3% of our DFT code's in the work of separation, and in the energy within 4%, or 0.003 J/m² for a twin of 0.02.", "doubts": ["Its work of separation is an upper bound, as a larger repeat or a further search may find a weaker cut."], "geometry": {"relation": "The upper grain is the lower one turned by 180° about the boundary's normal.", "disorientation_deg": 22.6, "lower_grain's_directions": {"x": "[001]", "y": "[2-30]"}, "r²SCAN_lattice_constants_A": [4.232, 4.232, 4.232], "in_series": ["symmetric tilt about [001], at 67.4° (the tilt angle, which is 0° on (100))"]}, "boundary_energy_J_m2": {"r²SCAN": 2.097, "PBEsol": 2.161, "RPBE": 1.764}, "work_of_separation_J_m2": {"r²SCAN": 2.26, "PBEsol": 2.27, "RPBE": 1.41}, "agreement": "The methods agree on the sign of the boundary's energy, and span 19% of r²SCAN's value. The methods agree on the sign of the work of separation, and span 38% of r²SCAN's value.", "r²SCAN_form": {"about": "A bond joins unlike atoms within 2.64 Å, so any between like atoms go uncounted. An atom is disturbed if its nearest shells, of twelve or more atoms, lie, as a root mean square, over a tenth of the shortest bond from their places in either grain. A hole's radius is the distance from its middle to the nearest nucleus. Counts are for one boundary.", "excess_volume_A3_per_A2": 0.46, "repeat_in_coincidence_cells": 1, "repeat's_area_A2": 32.3, "the_boundary's_plane_is": "no mirror or glide plane", "disturbed_atoms_per_nm2": 46.5, "net_bonds_missing_per_nm2": 12.4, "bonds_cut_in_separation_per_nm2": 18.6, "shortest_distances_A": {"bicrystal": {"N–N": 2.65, "N–Ti": 1.95, "Ti–Ti": 2.77}, "bulk": {"N–N": 2.99, "N–Ti": 2.12, "Ti–Ti": 2.99}}, "roomiest_hole's_radius_A": {"bicrystal": 2.15, "bulk": 1.83}}, "r²SCAN_sites": {"about": "The 12 most disturbed of the boundary's unlike sites, and then the bulk's.", "columns": ["element", "height_over_the_boundary_A", "in_each_repeat", "bonds", "shortest_bond_A", "mean_bond_A", "voronoi_volume_A3", "bader_charge_e"], "rows": [["Ti", -1.05, 1, 5, 1.95, 2.04, 10.4, 1.7], ["N", -0.98, 1, 5, 1.95, 2.04, 10.3, -1.69], ["Ti", 1.71, 1, 5, 1.98, 2.06, 10.6, 1.62], ["Ti", 0.65, 1, 5, 2.07, 2.17, 12.2, 1.72], ["N", 0.58, 1, 5, 2.09, 2.15, 12.2, -1.81], ["N", 1.67, 1, 5, 1.98, 2.06, 10.4, -1.69], ["Ti", -2.06, 1, 5, 1.95, 2.06, 10.5, 1.83], ["N", -1.94, 1, 5, 1.95, 2.08, 11.0, -1.77], ["N", 0.38, 1, 6, 2.05, 2.09, 9.1, -1.83], ["Ti", 0.35, 1, 6, 1.97, 2.09, 9.2, 1.85], ["Ti", 2.32, 1, 6, 1.98, 2.16, 10.0, 1.88], ["Ti", -1.06, 1, 6, 2.09, 2.17, 10.3, 1.83], ["Ti", "bulk", null, 6, 2.12, 2.12, 9.5, 1.83], ["N", "bulk", null, 6, 2.12, 2.12, 9.5, -1.83]]}, "r²SCAN_other_forms": [{"repeat_in_coincidence_cells": 3, "boundary_energy_J_m2": 2.25, "excess_volume_A3_per_A2": 0.54}, {"repeat_in_coincidence_cells": 3, "boundary_energy_J_m2": 2.291, "excess_volume_A3_per_A2": 0.53}], "r²SCAN_structure": {"about": "The relaxed bicrystal, in Cartesian Å. One boundary lies at z = 12.79, and the other at about 0.", "cell": [[4.232, 0.0, 0.0], [-2.116, 7.63, 0.0], [0.0, 0.0, 25.573]], "atoms": ["Ti 3.17 1.77 0.35", "N 1.06 1.81 0.38", "N 1.06 4.76 0.58", "Ti -1.06 4.66 0.65", "N 3.17 0.18 1.67", "Ti 1.06 0.19 1.71", "N 3.17 3.10 2.01", "Ti 1.06 3.06 2.01", "Ti 1.06 5.94 2.32", "N -1.06 5.99 2.51", "N 1.06 1.38 3.29", "Ti 3.17 1.38 3.30", "Ti -1.06 4.34 3.73", "N 1.06 4.31 3.74", "N 1.06 7.23 4.41", "Ti -1.06 7.22 4.44", "Ti 1.06 2.54 4.99", "N 3.17 2.57 5.01", "Ti 1.06 5.48 5.54", "N -1.06 5.46 5.56", "N 1.06 0.79 6.16", "Ti 3.17 0.78 6.20", "N 1.06 3.73 6.74", "Ti 3.17 3.72 6.76", "N 1.06 6.62 7.30", "Ti -1.06 6.66 7.31", "Ti 1.06 1.99 7.91", "N 3.17 2.00 7.94", "N -1.06 4.87 8.50", "Ti 1.06 4.88 8.54", "Ti 3.17 0.22 8.99", "N 1.06 0.20 9.06", "N 1.06 3.17 9.78", "Ti 3.17 3.12 9.80", "Ti -1.06 6.01 10.22", "N 1.06 6.03 10.24", "Ti 1.06 1.31 10.73", "N 3.17 1.42 10.85", "N -1.06 4.33 11.62", "Ti 1.06 4.30 11.73", "Ti 1.06 7.30 11.73", "N -1.06 7.31 11.80", "Ti -1.06 5.86 13.14", "N 1.06 5.82 13.16", "N 1.06 2.87 13.37", "Ti 3.17 2.97 13.44", "N -1.06 7.45 14.45", "Ti 1.06 7.44 14.50", "N -1.06 4.53 14.79", "Ti 1.06 4.57 14.79", "Ti 1.06 1.69 15.10", "N 3.17 1.64 15.30", "N 1.06 6.25 16.08", "Ti -1.06 6.25 16.09", "Ti 3.17 3.29 16.51", "N 1.06 3.32 16.53", "N 1.06 0.40 17.20", "Ti 3.17 0.41 17.23", "Ti 1.06 5.09 17.77", "N -1.06 5.06 17.80", "Ti 1.06 2.15 18.33", "N 3.17 2.17 18.35", "N 1.06 6.84 18.95", "Ti -1.06 6.85 18.99", "N 1.06 3.90 19.53", "Ti -1.06 3.91 19.55", "N 1.06 1.01 20.09", "Ti 3.17 0.97 20.10", "Ti 1.06 5.64 20.69", "N -1.06 5.63 20.73", "N 3.17 2.76 21.29", "Ti 1.06 2.75 21.32", "Ti -1.06 7.41 21.77", "N 1.06 7.43 21.84", "N 1.06 4.46 22.56", "Ti -1.06 4.51 22.59", "Ti 3.17 1.62 23.00", "N 1.06 1.60 23.03", "Ti 1.06 6.32 23.52", "N -1.06 6.21 23.64", "N 3.17 3.30 24.41", "Ti 1.06 3.33 24.52", "Ti 1.06 0.33 24.52", "N 3.17 0.32 24.59"]}, "run_times": ["search for the boundary's low forms, on the learned potential NEP89 (in LAMMPS) and the learned potential PET-MAD, 2 runs: 511 to 529 s each on 16 vCPUs (AMD EPYC).", "r²SCAN relaxation of the bulk, in our DFT code (2 atoms): 16 s on 16 vCPUs (AMD EPYC).", "r²SCAN relaxation of one form of the boundary, with single points of it and of the perfect crystal, in our DFT code, 3 runs (80 to 84 atoms): 163 to 261 s each on 16 vCPUs (AMD EPYC).", "r²SCAN relaxation of one form of the boundary, with single points of it and of the perfect crystal, in our DFT code, 3 runs (172 to 248 atoms): 344 to 729 s each on 32 vCPUs (AMD EPYC).", "choice of the supercell (252 atoms): 1 s on 16 vCPUs (Intel Xeon).", "r²SCAN relaxation of the boundary's supercell, in our DFT code, 2 runs (252 atoms): 78 to 165 s each on 32 vCPUs (AMD EPYC).", "search for the weakest cut, on the learned potential PET-MAD (84 atoms): 79 s on 16 vCPUs (AMD EPYC).", "r²SCAN relaxation and single point of the cleaved cell, in our DFT code (84 atoms): 813 s on 16 vCPUs (AMD EPYC).", "r²SCAN single points of the bicrystal and the perfect crystal, in our DFT code (84 atoms): 674 s on 16 vCPUs (AMD EPYC).", "PBEsol relaxation of the bulk, in our DFT code (2 atoms): 14 s on 16 vCPUs (AMD EPYC).", "PBEsol single points of the bicrystal and the perfect crystal, in our DFT code (84 atoms): 256 s on 16 vCPUs (AMD EPYC).", "PBEsol single point of the cleaved cell, in our DFT code (84 atoms): 290 s on 16 vCPUs (AMD EPYC).", "RPBE relaxation of the bulk, in our DFT code (2 atoms): 17 s on 16 vCPUs (AMD EPYC).", "RPBE single points of the bicrystal and the perfect crystal, in our DFT code (84 atoms): 346 s on 16 vCPUs (AMD EPYC).", "RPBE single point of the cleaved cell, in our DFT code (84 atoms): 311 s on 16 vCPUs (AMD EPYC).", "r²SCAN single points of the bicrystal and the perfect crystal, in our DFT code, in which at least one calculation stopped for want of memory, 2 runs: 1,986 to 2,013 s each on 32 vCPUs (AMD EPYC).", "r²SCAN single points of the bicrystal and the perfect crystal, in our DFT code, 2 runs (244 to 248 atoms): 6,153 to 7,670 s each on 32 vCPUs (Intel Xeon)."]}